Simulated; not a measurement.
{"formula": "Sr4Zn3In", "space_group": "I4/mmm", "property": "Bader charges", "method": {"name": "r²SCAN, with Bader's analysis of the density", "program": "our DFT code", "known_error": "In our tests on over 100 crystals, our DFT code's and VASP's mean charges of an element differed by 0.01 e in the median, and by about 0.3 e at most, in perchlorates, where our DFT code's match a calculation with all the electrons."}, "notes": ["Sites are numbered by element in the order of the structure's list, and are given only where an element's atoms differ by 0.05 e or more.", "A Bader charge is not an oxidation state: in a salt it's usually smaller, and in an alloy it also counts how the atoms share the space.", "Our own script averages the atoms' charges, and gives any maximum of the density on a bond between two like atoms of a non-metal or metalloid to those atoms.", "Electrons between the atoms, as in an electride, count as an atom's unless the density has a maximum there."], "values": {"mean_charges_e": {"Sr": 1.25, "Zn": -1.16, "In": -1.52}, "charges_of_unlike_sites_e": {"Zn1": -1.04, "Zn2": -1.22}, "mean_basin_volumes_Å3": {"Sr": 22.1, "Zn": 36.8, "In": 45.2}}, "structure": {"cell": {"a": 5.579, "c": 15.684}, "sites": [["Sr", "8g", 0, 0.5, 0.1275], ["Zn", "2a", 0, 0, 0], ["Zn", "4e", 0, 0, 0.2514], ["In", "2b", 0, 0, 0.5]], "relaxed_in": "r²SCAN", "starting_structure": "a guess, made by putting other elements into a known structure and scaling its cell"}, "ground_state": {"method": "r²SCAN", "program": "our DFT code", "energy_above_hull_meV_per_atom": 50, "magnetic_order": "none"}, "run_times": {"this_property": ["Our DFT code, r²SCAN single point with Bader charges (8 atoms, 392 k-points): 23 s on 4 vCPUs (Intel Xeon)."]}}